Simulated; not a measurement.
{"material": "I-42d ZnSnAs₂(110) on Fd-3m Ge(110)", "family": "junctions of semiconductors and insulators", "design": {"substrate": "Ge", "film": "ZnSnAs2", "fit": 1}, "method": "One abrupt interface between two stoichiometric slabs in vacuum, at 0 K, with the film strained to the substrate. Indices are on the axes of each space group's standard setting. Each crystal was relaxed beforehand in r²SCAN+rVV10 in VASP. The learned potential PET-MAD ranked its faces and endings, and with D3 chose the arrangement, and but for magnetic metals and some other magnets set the film's thinning and inner displacements and each slab's far face, which DFT holds as they are. r²SCAN+rVV10 in our DFT code (PAW, 480 eV, dipole correction) relaxed up to 6 Å on each side of the interface, and the same atoms of each slab alone, for up to three pairs of endings. The values are those of the pair with the highest work of separation less the cost of its two cuts, which is the potential's less what the bare slabs gain in DFT. Band edges are those of the unstrained bulk crystals in HSE06, plus any spin–orbit shift from r²SCAN in VASP, lined up by the atoms' potentials in each slab's middle, and followed to the interface along any field there.", "check_against_measurements": {"summary": "The valence offsets were compared with published measurements on 103 pairs, whatever face was measured, and the conduction offsets on 40, many of them derived from measured gaps. They were 0.91 and 0.93 eV off (root mean square). Half of the valence offsets were within 0.38 eV, but 19 missed by over 1 eV, and the worst by 3.9 eV. Sorted afterwards, those with a face that is said to be made neutral by a partly filled plane, or with a warning of a field, did no better than predicting no change, and those with a gap of over 6 eV were about 1.2 eV off. The work and the dipole are unchecked. About a fifth of the library was added after this comparison: most of its magnets, ordered alloys and semimetals, every crystal of over 24 atoms, and those with Pr, Nd or a noble gas.", "properties": {"valence offset": {"bar": "missed, with a mean error in a change of 0.92 eV, against a bar of 0.35 and 1.76 for predicting no change", "least_change_taken_as_resolved": "0.95 eV"}, "conduction offset": {"bar": "missed, with a mean error in a change of 0.70 eV, against a bar of 0.35 and 1.42 for predicting no change", "least_change_taken_as_resolved": "0.95 eV"}}}, "known_limit": "Our DFT code often warns that a k-mesh, which is shifted off Γ, lacks the crystal's symmetry. For 107 bulk crystals with that warning, the HSE06 gaps were within 0.1 eV of VASP's. Its effect on the slabs is untested.", "warnings": ["Nothing tests how far the two crystals would react in time, or whether this interface could be grown. Other faces, endings or oxygen contents can give very different values."], "caution": "Some of these results are doubtful; see the notes after them.", "substrate": {"formula": "Ge", "space_group": "Fd-3m", "lattice_lengths_A": [5.658, 5.658, 5.658], "face": "(110)", "cells_in_the_ending": 1, "outer_planes_before_relaxing": "Ge₂, Ge₂ at 2.0 Å", "hse06_gap_eV": 0.67, "r2scan_rvv10_gap_without_spin_orbit_coupling_eV": 0.44, "spin_orbit_coupling_included": true, "bare_ionisation_energy_eV": 4.74, "bare_electron_affinity_eV": 4.07}, "film": {"formula": "ZnSnAs2", "space_group": "I-42d", "lattice_lengths_A": [5.851, 5.851, 11.709], "face": "(110)", "cells_in_the_ending": 1, "outer_planes_before_relaxing": "ZnSnAs₂, ZnSnAs₂ at 2.2 Å", "on_the_relaxed_bare_face": "each element's outermost atom lies at a depth of 0.0 Å for As, 0.8 Å for Sn and 0.8 Å for Zn", "note": "The lattice lengths are the unstrained crystal's, and the bare levels the strained film's.", "hse06_gap_eV": 0.64, "r2scan_rvv10_gap_without_spin_orbit_coupling_eV": 0.35, "spin_orbit_coupling_included": true, "bare_ionisation_energy_eV": 5.06, "bare_electron_affinity_eV": 4.42}, "fit": "1 cell of ZnSnAs₂(110) on 2 of Ge(110), with [1-1-1] along [1-1-2], in 45.3 Å² and 92 atoms; the film is strained by −3.3% and −3.4% in the plane and +2.4% along its normal", "values": {"valence_offset_eV": -0.45, "conduction_offset_eV": -0.48, "work_of_separation_J_per_m2": 2.02, "shortest_distance_across_A": 2.4, "interface_dipole_eV": -0.13, "alignment": "staggered (type II), with the lower conduction edge in ZnSnAs₂ and the higher valence edge in Ge"}, "standard_errors": {"valence_offset_eV": 0.2, "conduction_offset_eV": 0.2, "interface_dipole_eV": 0.2}, "definitions": {"valence_offset_eV": "The film's valence edge less the substrate's.", "conduction_offset_eV": "The film's conduction edge less the substrate's.", "work_of_separation_J_per_m2": "The energy to part the interface into two relaxed slabs, with the film still strained.", "shortest_distance_across_A": "The shortest distance between an atom of the substrate and one of the film.", "interface_dipole_eV": "How far joining raises the film's levels against the substrate's, from where a common vacuum level puts them.", "standard_errors": "Rough allowances for tied endings, a field in a slab, charge in r²SCAN's bands or a semimetal's gap on the k-mesh. They aren't statistical, and leave out the method's own error."}, "search": ["the learned potential PET-MAD, with D3's dispersion, relaxed 32 placings, and has a work of separation of 2.08 J/m² for this one", "Ge ends, before relaxing and in one cell of its face, in Ge₂, Ge₂ at 2.0 Å", "ZnSnAs₂ ends, before relaxing and in one cell of its face, in ZnSnAs₂, ZnSnAs₂ at 2.2 Å", "the far face of Ge, away from the interface, is capped with hydrogen, which the count of atoms includes"], "other_endings": [], "bonding": "shortest distance across 2.40 Å (Zn–Ge, the film's atom first); contacts within 1.17 times their covalent radii and 0.7 Å of both atoms' shortest: Zn–Ge 2.2 per nm² at 2.40 Å, As–Ge 4.4 per nm² at 2.44–2.46 Å, Sn–Ge 2.2 per nm² at 2.63 Å", "structure": {"cell_A": [[4.001, 5.658, 0.0], [-4.001, 5.658, 0.0], [0.0, 0.0, 60.48]], "symbols": "Ge Ge Ge Ge Ge Ge Ge Ge Ge Ge Ge Ge Ge Ge Ge Ge Ge Ge Ge Ge Ge Ge H H Ge Ge Ge Ge Ge Ge Ge Ge Ge Ge Ge Ge Ge Ge Ge Ge Ge Ge Ge Ge Ge Ge H H As Zn Sn As As Zn Sn As As Zn Sn As As Zn Sn As As Zn Sn As As Zn Sn As As Zn Sn As As Zn Sn As As Zn Sn As As Zn Sn As As Zn Sn As", "substrate_atoms": 48, "positions_from_the_learned_potential_A": [[2.0, 4.23, 9.11], [0.0, 2.85, 9.11], [0.0, 1.42, 11.08], [-2.0, 5.66, 11.08], [2.0, 4.25, 13.09], [0.0, 2.83, 13.09], [0.0, 1.41, 15.09], [2.0, 5.66, 15.09], [2.0, 4.24, 17.09], [0.0, 2.83, 17.09], [0.0, 1.41, 19.09], [-2.0, 5.66, 19.09], [2.0, 4.24, 21.09], [0.0, 2.83, 21.09], [-0.0, 1.41, 23.09], [2.0, 5.66, 23.09], [2.0, 4.25, 25.1], [-0.0, 2.83, 25.09], [-0.0, 1.45, 27.11], [-2.02, 5.67, 27.11], [1.94, 4.15, 29.04], [-0.01, 2.7, 29.21], [2.0, 5.14, 7.87], [0.01, 1.94, 7.87], [-2.0, 4.23, 9.11], [0.0, 8.51, 9.11], [0.0, 7.08, 11.08], [2.0, 5.66, 11.08], [-2.0, 4.25, 13.09], [0.0, 8.49, 13.09], [-0.0, 7.07, 15.09], [-2.0, 5.66, 15.09], [-2.0, 4.24, 17.09], [0.0, 8.49, 17.09], [-0.0, 7.07, 19.09], [2.0, 5.66, 19.09], [-2.0, 4.24, 21.09], [0.0, 8.49, 21.09], [-0.0, 7.07, 23.09], [-2.0, 5.66, 23.09], [-2.0, 4.25, 25.1], [-0.0, 8.49, 25.08], [-0.0, 7.06, 27.07], [2.01, 5.67, 27.1], [-1.95, 4.18, 29.08], [0.0, 8.5, 29.04], [-2.0, 5.14, 7.87], [0.01, 7.6, 7.87], [1.92, 5.17, 52.53], [-0.06, 6.42, 51.84], [0.07, 0.76, 51.88], [-1.91, 5.15, 52.61], [0.12, 8.22, 50.25], [-2.01, 4.12, 50.37], [1.98, 3.98, 50.2], [-0.16, 2.55, 50.04], [-2.09, 5.36, 48.21], [-0.0, 1.16, 48.04], [0.01, 6.85, 48.06], [2.09, 5.35, 47.96], [0.09, 2.54, 46.06], [1.99, 4.01, 45.95], [-2.0, 4.02, 45.96], [-0.1, 8.21, 45.85], [1.9, 5.38, 43.94], [-0.01, 6.84, 43.84], [-0.0, 1.19, 43.83], [-1.91, 5.37, 43.74], [0.09, 8.2, 41.82], [-2.01, 4.01, 41.72], [2.0, 4.02, 41.72], [-0.1, 2.56, 41.62], [-2.1, 5.38, 39.7], [-0.01, 1.18, 39.61], [-0.0, 6.85, 39.6], [2.09, 5.37, 39.5], [0.09, 2.54, 37.58], [1.99, 4.01, 37.48], [-2.0, 4.02, 37.49], [-0.1, 8.21, 37.38], [1.88, 5.38, 35.47], [-0.02, 6.84, 35.39], [-0.0, 1.18, 35.38], [-1.9, 5.37, 35.26], [0.11, 8.21, 33.38], [-2.0, 4.02, 33.23], [1.99, 3.99, 33.28], [-0.12, 2.53, 33.17], [-2.1, 5.37, 31.2], [0.07, 1.25, 31.12], [-0.06, 6.93, 31.13], [2.11, 5.48, 31.1]], "relaxed_positions_A": [[2.0, 4.23, 9.11], [0.0, 2.85, 9.11], [0.0, 1.42, 11.08], [-2.0, 5.66, 11.08], [2.0, 4.25, 13.09], [0.0, 2.83, 13.09], [0.0, 1.41, 15.09], [2.0, 5.66, 15.09], [2.0, 4.24, 17.09], [0.0, 2.83, 17.09], [0.0, 1.41, 19.09], [-2.0, 5.66, 19.09], [2.0, 4.24, 21.09], [0.0, 2.83, 21.09], [0.0, 1.41, 23.09], [2.0, 5.66, 23.09], [2.0, 4.24, 25.09], [-0.0, 2.82, 25.09], [0.0, 1.43, 27.1], [-2.02, 5.66, 27.1], [1.94, 4.15, 29.04], [-0.02, 2.7, 29.18], [2.0, 5.14, 7.87], [0.01, 1.94, 7.87], [-2.0, 4.23, 9.11], [0.0, 8.51, 9.11], [0.0, 7.08, 11.08], [2.0, 5.66, 11.08], [-2.0, 4.25, 13.09], [0.0, 8.49, 13.09], [0.0, 7.07, 15.09], [-2.0, 5.66, 15.09], [-2.0, 4.24, 17.09], [0.0, 8.49, 17.09], [0.0, 7.07, 19.09], [2.0, 5.66, 19.09], [-2.0, 4.24, 21.09], [0.0, 8.49, 21.09], [0.0, 7.07, 23.09], [-2.0, 5.66, 23.09], [-2.0, 4.24, 25.1], [0.0, 8.49, 25.08], [-0.0, 7.05, 27.06], [2.01, 5.66, 27.1], [-1.95, 4.18, 29.07], [0.01, 8.5, 29.02], [-2.0, 5.14, 7.87], [0.01, 7.6, 7.87], [1.92, 5.18, 52.54], [-0.06, 6.43, 51.85], [0.07, 0.77, 51.89], [-1.91, 5.15, 52.62], [0.12, 8.23, 50.27], [-2.01, 4.12, 50.38], [1.98, 3.99, 50.21], [-0.16, 2.56, 50.05], [-2.09, 5.37, 48.22], [-0.0, 1.16, 48.05], [0.01, 6.86, 48.07], [2.09, 5.36, 47.97], [0.09, 2.55, 46.07], [1.99, 4.02, 45.96], [-2.0, 4.03, 45.97], [-0.1, 8.22, 45.87], [1.9, 5.39, 43.95], [-0.01, 6.84, 43.85], [-0.0, 1.2, 43.85], [-1.91, 5.38, 43.75], [0.09, 8.21, 41.83], [-2.01, 4.02, 41.73], [2.0, 4.03, 41.74], [-0.1, 2.56, 41.63], [-2.1, 5.39, 39.71], [-0.01, 1.19, 39.62], [-0.0, 6.86, 39.61], [2.09, 5.38, 39.51], [0.09, 2.55, 37.6], [1.99, 4.02, 37.49], [-2.0, 4.03, 37.5], [-0.1, 8.22, 37.4], [1.89, 5.38, 35.47], [-0.02, 6.85, 35.39], [-0.0, 1.19, 35.39], [-1.91, 5.37, 35.27], [0.1, 8.21, 33.38], [-2.01, 4.04, 33.23], [1.99, 4.0, 33.27], [-0.12, 2.54, 33.18], [-2.1, 5.37, 31.19], [0.08, 1.28, 31.11], [-0.06, 6.93, 31.13], [2.11, 5.49, 31.09]], "largest_force_eV_per_A": 0.016}, "notes_on_the_results": {"warnings": ["Alone, the slab of Ge has states deep in its gap, as a face that isn't fully reconstructed does. Its bare levels, the dipole and the work may therefore be far from a real surface's, and so may the line-up where the crystals hardly bond.", "In r²SCAN's narrower gaps the two crystals' bands overlap, so charge that passes between them may make the offsets too small."]}, "run_times": ["structure search with the learned potential PET-MAD and D3 (92 atoms): 133 s on 16 vCPUs (AMD EPYC).", "r²SCAN+rVV10 potentials and edges of a bulk crystal in our DFT code, 2 runs (2 to 8 atoms): 3 to 6 s each on 16 vCPUs (AMD EPYC).", "HSE06 band edges of a bulk crystal in our DFT code, 2 runs (2 to 8 atoms): 4 to 9 s each on 16 vCPUs (AMD EPYC).", "r²SCAN+rVV10 relaxation of a slab in our DFT code, 3 runs (44 to 92 atoms): 65 to 238 s each on 16 vCPUs (AMD EPYC).", "r²SCAN+rVV10 single point of a slab in our DFT code, 3 runs (44 to 92 atoms): 41 to 261 s each on 16 vCPUs (AMD EPYC)."]}